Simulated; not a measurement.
{"formula": "TlCmTe2", "space_group": "R-3m", "property": "a calculation that gave no result", "of": {"calculation": "magnetocrystalline anisotropy", "settings": {"functional": "r2SCAN", "self-consistent": true}}, "method": {"name": "magnetocrystalline anisotropy, for the crystal as relaxed in r²SCAN+rVV10", "program": "dft"}, "notes": ["The remaining notes are on the crystal's structure and ground state.", "Nearly all the compounds of Cm from which the hull is built are copies of like elements' compounds, so a missing competing phase is likelier than usual.", "Without spin–orbit coupling, a narrow gap in r²SCAN+rVV10 of a compound of Sb, Te, Hg or Tl can be too wide as well as too narrow.", "With spin–orbit coupling a gap in r²SCAN+rVV10 is usually too narrow, so it needn't be nearer the real one than the gap without.", "r²SCAN+rVV10 can choose the wrong magnetic order, or give one to a crystal that really has none."], "structure": {"cell": {"a": 4.483, "c": 24.256}, "sites": [["Tl", "3a", 0, 0, 0], ["Cm", "3b", 0, 0, 0.5], ["Te", "6c", 0, 0, 0.2397]], "relaxed_in": "r²SCAN+rVV10", "starting_structure": "a guess, made by putting other elements into another crystal's structure, with its cell estimated from like compounds, by learned potentials and a fit to DFT's volumes"}, "ground_state": {"method": "r²SCAN+rVV10", "program": "dft", "energy_above_hull_meV_per_atom": 0, "magnetic_order": "antiferromagnetic"}, "notes_on_the_results": {"notes": ["The anisotropy is not settled, since second variation fails for a 5f shell, and self-consistent runs alone aren't made for an order of so low a symmetry. The finest k-mesh has 64 points, with 157 empty bands and a smearing of 0.05 eV."]}, "run_times": {"this_calculation": ["r²SCAN single point with force-theorem magnetic anisotropy (8 atoms, 64 k-points, spin-polarised): 2.1 min on 4 vCPUs (Intel Xeon).", "pymatgen, Ewald sums of magnetic dipoles: 1 s on 4 vCPUs (AMD EPYC).", "Together these used 8.3 vCPU-minutes."]}}